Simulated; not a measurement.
{"film": "amorphous In–Zn oxide (In:Zn = 5:1)", "defect": "an oxygen vacancy", "series": "Oxygen vacancies in amorphous In–Zn oxide (In:Zn = 5:1), from site to site", "method": "Plane-wave PAW DFT in our DFT code, at the one k-point (¼, ¼, ¼) and at the film's own fixed lattice. r²SCAN found the structures, with the middle of a smooth cutoff at 330 eV in the searches and then at 540 eV. HSE06, DD-PBE0 and HISS are single points at those structures, at 510 eV. DD-PBE0 has 1/ε∞ = 0.244 of exact exchange, by the film's calculated ε∞, and HISS is a double range-separated hybrid. An even number of electrons was relaxed without spin, and then tested for a lower magnetic state in r²SCAN, but in the hybrids only at saddles with a narrow gap. \"HSE06, relaxed\" is no single point, but has each structure converged again in HSE06. At each charge DFT relaxed starting structures about the site, and for a full shell that stayed there a learned potential proposed more. The lowest form at the site was taken, which needn't be the lowest in the cell. Where hops were searched, it then settled, step by step, into any lower minimum that it reaches with its electrons kept, either over less than 0.2 eV or, if that minimum is no hop away, by a way no higher than its lowest hop. Values are for the settled form unless they say otherwise. A vacancy lies at that O site of the perfect film which is left over when all O are matched to those by the least movement, so it can move while trapped electrons stay on some of the same metals. An ionised one often settles at another site, and its main level then includes that move. Annealing, which wasn't done, would let an ionised one find lower sites and the glass close up further about it, and so raise its levels. A hop moves an O or H by over 1.5 Å to another site, or changes what an H is bonded to. It keeps any trapped electrons at every minimum and saddle on its way, and in r²SCAN has a barrier back of at least 0.15 eV. Its barrier is r²SCAN's highest saddle over the start, with no zero-point energy or correction for images. Where it has several, those within 0.1 eV of that one were tested too, and some lower ones, as where its prefactor is large. Its rate adds the waiting time over any of them that lengthens the wait by a quarter or more in some method. An untested one may still be the slowest. A rate is along that one way, and counts no time in any minimum but the start. A hop's end may fall further. A single hop may be undone, so these aren't the activation energies of diffusion. Climbing-image nudged elastic bands (NEBs) ran towards the likeliest neighbouring minima. A saddle was sought at each hump, and any that converged was relaxed down both sides, until saddles, or NEBs with no hump, joined the two ends, or a few rounds had run. The lowest hops found are given, with each sort of end in turn. Rates are from harmonic transition-state theory with quantum modes and no thermal expansion, times Skodje and Truhlar's tunnelling factor for a parabolic barrier. A prefactor is one saddle's rate divided by exp(−barrier/kT), so it includes the zero-point energy, which the barrier leaves out. Every method's rate has r²SCAN's prefactor, in which any other mode within 15 cm⁻¹ of zero counts as 15. The modes are the whole cell's, at the lower cutoff. Structures and charges are r²SCAN's. In, Ga and Zn count as bonded to O within 2.65, 2.35 and 2.5 Å, and to H within 2.45, 2.2 and 2.25. A bond to O is broken or made if it passes that by 0.15 Å on both sides. Coordinates are in Å from the O, the vacant site, the H or the middle of two H.", "film's_making": "The film is modelled by 7 cubic, periodic and stoichiometric cells of 174 atoms, with no surface and no hydrogen of their own. A learned potential cooled each from a melt, at 30 K/ps from 1,900 to 700 K, at no pressure. Most compositions were cooled more slowly, but those like this one then tend to crystallise. 1 more of this film's cells was dropped for beginning to crystallise. r²SCAN relaxed the cells to zero pressure, though a cube keeps a shear stress of about 1 GPa, and aged them: it put a vacancy (neutral, and +2) or a proton at each O, or a hydride beside each metal atom, relaxed, undid that and relaxed again, and kept any form that was over 0.04 eV lower with no O–O or metal–metal bond. A wider search can still find lower ones. A sputtered or ALD film isn't made so, and its structure may differ.", "known_errors": "At 34 sites r²SCAN's search was repeated with twice the effort and another seed. Of their 50 lowest barriers, 37 stayed within 0.05 eV. The rest moved by a median of 24%, and three several-fold, mostly as the defect began in another form. At the full cutoff and with opposite finite differences, 12 hops' r²SCAN prefactors moved by 0.08 of a decade (root mean square; 20%), but the harmonic approximation itself wasn't tested. Converged again in cells eight times as large, in r²SCAN at the lower cutoff, 61 barriers moved by 0.10 eV (root mean square; 12% of their mean), and most where the defect rearranges the film widely. Nine more had saddles whose filled level lay over r²SCAN's conduction edge or within 0.3 eV of it, and at least four of those ionised. Even with their electrons kept at the defect, the nine fell by 25% on average (17% in HSE06 at those structures), and two by over 75%. At the same structures, 31 r²SCAN barriers differed in VASP by 0.05 eV (root mean square; 6%). Against the RPA at the same structures, 36 barriers of defects with H were on average 12% lower in r²SCAN, and 7 to 8% in HSE06 and DD-PBE0, while HISS's scattered by 12%. For 24 of bare vacancies, the root mean square difference was 5% in HSE06 and DD-PBE0, 10% in r²SCAN and 14% in HISS. ", "lab_check": "We found no measured barrier or rate that is known to be this defect's, so these values are unchecked. Models of films' anneals and transistors' drift that were built on like calculations have missed their tests against measurements.", "cell": {"atoms": "In60 Zn12 O102", "side_Å": 13.24, "film's_density_g/cm³": 6.63}, "site": "cell 5, site 143 (In2Zn2), an O that was chosen at random, apart from its cell's others", "charges": [{"charge": "+2", "start": {"vacant_O_site_in_the_perfect_film": {"its_metals_(and_how_many_O_each_has)": "Zn at 1.97 Å (4 O), Zn at 2.01 Å (4 O), In at 2.16 Å (5 O), In at 2.18 Å (6 O)", "Bader_charge_e": -1.29, "electron's_potential_energy_over_the_mean_at_O_eV": -0.07}}, "search": "13 relaxations at neighbouring places, 17 NEBs and 23 saddles", "hops": [{"hop": "the vacancy moves", "saddles_on_the_way": 3, "film's_change": {"furthest_move": "O by 2.84 Å", "move_over_0.5_Å": "7 O, 3 Zn and 1 In", "bonds_broken": "7 In–O and 3 Zn–O", "bonds_made": "3 In–O and 4 Zn–O"}, "saddle": {"its_unstable_mode_moves_most": "O", "moving_O's_metals": "Zn at 1.94 Å (4 O), In at 2.02 Å (5 O)", "atoms_within_3.5_Å_of_the_moving_O_xyz": "O 0.00 0.00 0.00; Zn 1.67 0.95 -0.29; In -1.56 -1.22 -0.37; In -0.20 1.43 2.28; O 0.96 2.39 0.85; In 1.08 -1.58 -2.29; O 2.88 -0.32 0.79; O -0.38 -2.78 -1.21; O 0.49 -2.67 1.89; In 2.03 -1.43 2.35", "imaginary_wavenumber_cm⁻¹": 152}, "end": {"metals_about_the_emptied_site": "In3"}, "end_over_the_start_eV": {"r²SCAN": -0.77, "HSE06": -0.95, "DD-PBE0": -0.93, "HISS": -1.16, "HSE06, relaxed": -0.94}, "barrier_eV": {"r²SCAN": 0.36, "HSE06": 0.3, "DD-PBE0": 0.31, "HISS": 0.23, "HSE06, relaxed": 0.31}, "barrier's_range_across_methods": {"eV": 0.13, "percent_of_their_mean": 43}, "zero-point_change_eV": -0.03, "other_saddles_that_slow_it": [{"over_r²SCAN's_highest_eV": {"r²SCAN": -0.13, "HSE06": -0.01, "DD-PBE0": -0.02, "HISS": 0.17}, "imaginary_wavenumber_cm⁻¹": 82, "zero-point_change_eV": -0.06, "prefactor_THz": {"100 °C": 630.0, "250 °C": 540.0, "400 °C": 500.0}}, {"over_r²SCAN's_highest_eV": {"r²SCAN": -0.23, "HSE06": -0.15, "DD-PBE0": -0.15, "HISS": -0.04}, "imaginary_wavenumber_cm⁻¹": 93, "zero-point_change_eV": -0.02, "prefactor_THz": {"100 °C": 5.4, "250 °C": 5.1, "400 °C": 5.0}}], "rates": {"100 °C": {"prefactor_THz": 120.0, "log10_of_the_rate_per_second": {"r²SCAN": 9.2, "HSE06": 9.8, "DD-PBE0": 9.8, "HISS": 9.3, "HSE06, relaxed": 9.8}, "range_in_decades": 0.7}, "250 °C": {"prefactor_THz": 120.0, "log10_of_the_rate_per_second": {"r²SCAN": 10.5, "HSE06": 10.8, "DD-PBE0": 10.8, "HISS": 10.5, "HSE06, relaxed": 10.8}, "range_in_decades": 0.3}, "400 °C": {"prefactor_THz": 120.0, "log10_of_the_rate_per_second": {"r²SCAN": 11.2, "HSE06": 11.3, "DD-PBE0": 11.3, "HISS": 11.1, "HSE06, relaxed": 11.3}, "range_in_decades": 0.2}}, "notes": ["Its rates count the other saddles given too, while the barrier and the prefactor beside them are those of r²SCAN's highest alone. A height over it is from single points at both saddles, as the search left them, with spin tested only at a narrow gap. Relaxed HSE06 takes HSE06's."]}, {"hop": "the vacancy moves", "saddles_on_the_way": 2, "film's_change": {"furthest_move": "O by 2.59 Å", "move_over_0.5_Å": "5 O, 3 Zn and 1 In", "bonds_broken": "3 In–O and 3 Zn–O", "bonds_made": "4 Zn–O"}, "saddle": {"its_unstable_mode_moves_most": "O", "moving_O's_metals": "In at 2.00 Å (4 O), In at 2.05 Å (5 O), Zn at 2.49 Å (5 O), In at 2.62 Å (5 O)", "atoms_within_3.5_Å_of_the_moving_O_xyz": "O 0.00 0.00 0.00; In -1.75 0.31 0.92; In 0.83 -0.32 -1.84; Zn 1.31 2.10 0.32; In 0.77 -2.40 0.68; O 2.11 -1.72 -0.73; O -0.80 0.66 2.71; O 2.35 0.85 1.49; O 2.39 0.93 -1.44; In 1.21 0.00 3.05; O 0.37 -1.92 2.70; O -2.57 -1.51 1.54; O -0.35 -1.59 -2.98; O 0.00 1.25 -3.17; In 3.48 -0.22 -0.06", "imaginary_wavenumber_cm⁻¹": 164}, "end": {"metals_about_the_emptied_site": "In4"}, "end_over_the_start_eV": {"r²SCAN": -0.37, "HSE06": -0.46, "DD-PBE0": -0.45, "HISS": -0.53, "HSE06, relaxed": -0.48}, "barrier_eV": {"r²SCAN": 0.57, "HSE06": 0.61, "DD-PBE0": 0.6, "HISS": 0.72, "HSE06, relaxed": 0.6}, "barrier's_range_across_methods": {"eV": 0.15, "percent_of_their_mean": 25}, "zero-point_change_eV": -0.04, "rates": {"100 °C": {"prefactor_THz": 120.0, "log10_of_the_rate_per_second": {"r²SCAN": 6.4, "HSE06": 5.9, "DD-PBE0": 5.9, "HISS": 4.3, "HSE06, relaxed": 5.9}, "range_in_decades": 2.1}, "250 °C": {"prefactor_THz": 100.0, "log10_of_the_rate_per_second": {"r²SCAN": 8.5, "HSE06": 8.2, "DD-PBE0": 8.2, "HISS": 7.1, "HSE06, relaxed": 8.2}, "range_in_decades": 1.5}, "400 °C": {"prefactor_THz": 97.0, "log10_of_the_rate_per_second": {"r²SCAN": 9.7, "HSE06": 9.5, "DD-PBE0": 9.5, "HISS": 8.6, "HSE06, relaxed": 9.5}, "range_in_decades": 1.1}}}, {"hop": "the vacancy moves", "saddles_on_the_way": 4, "film's_change": {"furthest_move": "O by 3.34 Å", "move_over_0.5_Å": "4 O and 3 Zn", "bonds_broken": "4 In–O and 3 Zn–O", "bonds_made": "2 In–O and 4 Zn–O"}, "saddle": {"its_unstable_mode_moves_most": "O", "moving_O's_metals": "Zn at 1.99 Å (4 O), In at 2.10 Å (5 O), In at 2.20 Å (6 O)", "atoms_within_3.5_Å_of_the_moving_O_xyz": "O 0.00 0.00 0.00; Zn 0.38 1.51 -1.23; In -0.52 -1.03 1.75; In 1.69 -1.27 -0.62; O 0.30 -2.63 0.54; O 1.26 0.23 -2.38; In -2.63 0.50 -0.44; O -1.52 2.19 -1.02; O -2.53 0.01 1.65; Zn 2.79 1.13 1.28; O 0.71 -0.44 3.28; O 3.40 -0.04 -0.38; O 0.93 -2.58 -2.11", "imaginary_wavenumber_cm⁻¹": 92}, "end": {"metals_about_the_emptied_site": "In3"}, "end_over_the_start_eV": {"r²SCAN": -0.22, "HSE06": -0.3, "DD-PBE0": -0.29, "HISS": -0.37, "HSE06, relaxed": -0.32}, "barrier_eV": {"r²SCAN": 0.57, "HSE06": 0.6, "DD-PBE0": 0.6, "HISS": 0.65, "HSE06, relaxed": 0.6}, "barrier's_range_across_methods": {"eV": 0.08, "percent_of_their_mean": 13}, "zero-point_change_eV": -0.02, "other_saddles_that_slow_it": [{"over_r²SCAN's_highest_eV": {"r²SCAN": -0.07, "HSE06": -0.04, "DD-PBE0": -0.04, "HISS": 0.02}, "imaginary_wavenumber_cm⁻¹": 78, "zero-point_change_eV": -0.05, "prefactor_THz": {"100 °C": 91.0, "250 °C": 80.0, "400 °C": 75.0}}], "rates": {"100 °C": {"prefactor_THz": 22.0, "log10_of_the_rate_per_second": {"r²SCAN": 5.6, "HSE06": 5.2, "DD-PBE0": 5.2, "HISS": 4.4, "HSE06, relaxed": 5.2}, "range_in_decades": 1.2}, "250 °C": {"prefactor_THz": 21.0, "log10_of_the_rate_per_second": {"r²SCAN": 7.8, "HSE06": 7.5, "DD-PBE0": 7.5, "HISS": 6.9, "HSE06, relaxed": 7.5}, "range_in_decades": 0.9}, "400 °C": {"prefactor_THz": 21.0, "log10_of_the_rate_per_second": {"r²SCAN": 9.0, "HSE06": 8.8, "DD-PBE0": 8.8, "HISS": 8.3, "HSE06, relaxed": 8.8}, "range_in_decades": 0.7}}, "notes": ["Its rates count the other saddle given too, while the barrier and the prefactor beside them are those of r²SCAN's highest alone. A height over it is from single points at both saddles, as the search left them, with spin tested only at a narrow gap. Relaxed HSE06 takes HSE06's."]}]}, {"charge": "0", "start": {"vacant_O_site_in_the_perfect_film": {"its_metals_(and_how_many_O_each_has)": "Zn at 1.97 Å (4 O), Zn at 2.01 Å (4 O), In at 2.16 Å (5 O), In at 2.18 Å (6 O)", "Bader_charge_e": -1.29, "electron's_potential_energy_over_the_mean_at_O_eV": -0.07}, "trapped_electrons": {"of_the_highest_filled_level": "In with 3 O has 20% (and gains 0.75 e), Zn with 3 O has 11% (and gains 0.25 e)", "closest_of_those_metals": "In–Zn at 2.90 Å, against 3.49 in the perfect film"}}, "search": "14 relaxations at neighbouring places, 11 NEBs and 12 saddles", "ionising": "It can give electrons to the conduction band. In r²SCAN the lowest such way found has its top 0.03 eV over the start. That is only an upper bound, and has no rate, since the band lies well over its true edge at this k-point.", "hops": "None with a converged saddle and its electrons trapped all the way was found within about 3.5 eV, which doesn't show that there is none."}], "note_on_the_runs": "A run of rough relaxations has up to four, with the time of all and the steps of the longest.", "run_times": ["rough r²SCAN relaxations of a search, in our DFT code, 8 runs (173 atoms): 77 to 556 s each on 8 vCPUs (AMD EPYC, Intel Xeon).", "rough r²SCAN bands, with their saddles and descents, in our DFT code, 28 runs (173 atoms): 367 to 1,767 s each on 8 vCPUs (AMD EPYC).", "r²SCAN saddle search and single point, in our DFT code, 4 runs (173 atoms): 283 to 351 s each on 8 vCPUs (AMD EPYC).", "single points in HSE06, DD-PBE0, HISS, with the search for lower states, in our DFT code, 6 runs (173 atoms): 37 to 42 s each on one H200.", "HSE06 saddle search and single point, in our DFT code, 3 runs (173 atoms): 28 to 34 s each on one H200.", "r²SCAN relaxation and single point, in our DFT code, 3 runs (173 atoms): 279 to 366 s each on 8 vCPUs (AMD EPYC).", "HSE06 relaxation and single point, in our DFT code, 3 runs (173 atoms): 20 s each on one H200.", "the whole cell's rough r²SCAN force constants, by finite differences, in our DFT code, 4 runs (173 atoms): 177 to 194 s each on one H200.", "the whole cell's rough r²SCAN force constants, by finite differences, in our DFT code, 3 runs (173 atoms): 200 to 219 s each on one H100.", "single points in r²SCAN, HSE06, DD-PBE0, HISS, with the search for lower states, in our DFT code, 5 runs (173 atoms): 42 to 61 s each on one H100."]}